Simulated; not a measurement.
{"series": "Thermal ALD on δ-Ni₂Si(100) with SiH2I2", "what_changes": "the metal's precursor", "about": "These values are gathered from the members' own records, and the series may have further members that aren't given here. A pair of members is compared in the methods that have both. The methods disagree on it if two put it in opposite orders, each by more than any stated margin, and it's otherwise too close to tell if one is within that margin. Signs are counted likewise. A percentage is null where the mean size is within the margin. Agreement between methods doesn't show that they're right.", "quantities": [{"quantity": "the lowest temperature at which the film grows, limited or not, in K", "methods_and_checks": ["Our own mean-field simulations of thermal ALD on one face of the film, every 25 °C from 50 to 650 °C, with rate constants from plane-wave DFT: rev-vdW-DF2's structures and vibrations, and each functional's single points. Doses are 10 Pa of the precursor for 2 s and 100 Pa of each co-reactant for 10 s. optB88-vdW is close kin to rev-vdW-DF2, and RPBE has no dispersion, which can give a molecule a false barrier to landing. The model has only the film's own surface and buries free carbon only where a quantity says so, so it can miss the decomposition that ends a real window. It assumes that by-products never return, so that an uphill cycle can run, that a dose of Si or B limits itself, and that just one layer of a compound film can react in a cycle, and mixes freely. It also assumes that H and a co-reactant's own species don't crowd the precursor's, though in DFT's layers they do. Many windows rest on that, so a note gives rev-vdW-DF2's value with shared crowding where it differs. Each cycle has its own list of steps, whose choice can change a carbon-bearing precursor's growth hundreds of times, and decide whether there is any. A full layer can jam, since a step's products need their whole size in it, which can give a false lack of growth. Growth can be very sensitive to those sizes: making one residue 7% smaller cut one cycle's a hundredfold, and giving fragments that differ only in H their own sizes, in place of one, moved some onsets by over 200 K, in several functionals alike. Growth counts as the film's where it's near its composition, the precursor doesn't go on depositing with its residues, and no one foreign solid stays favoured, with over one atom a nm² of its foreign elements on the face, through all the doses (in unlimited growth, the precursor's) of the last cycle, or of most of the last ones where they swing. One usually is after some dose, so a real film may be impure. Growth doesn't count as self-limited where a longer dose of the precursor, or of a co-reactant with Al or Zn, was found to raise the deposit steeply, to several layers. All four functionals put every checked deposition from a halide, a carbonyl or RuO4 too far uphill, by about half of its enthalpy's mean size, so a lack of growth, or etching, may be false even where they agree. This model missed our pass mark against published processes (70% of each outcome right, and temperatures within 50 K, better than guessing their median and 75% in order). So did an earlier version, whose cases guided its changes. It ran at its own doses, on flat faces, and is fitted to no case, but wasn't built blind to any. Growth counted, self-limited or not, at any temperature that the paper tried, unless one foreign solid stayed favoured. The figures are rev-vdW-DF2's. Its new cases are too few for a pass. Of 6 processes that grew the metal, it grew it in 3, but all of those are just old cases with one more dose. In 6 that grew an oxide or a nitride, it grew no metal, but nothing else either. For 7 precursors, its temperatures of decomposition were a mean 219 K from the published ones (42% of the absolute temperature; +162 K with its sign), or 120 K (23%; +40 K) if their carbon can become graphite, against 85 K for guessing their median. Many of the published ones are only upper bounds, and one is disputed. On the old cases, which are no test of the changes, it grew the metal in 19 of the 24 that did (RPBE in 4, and rev-vdW-DF2 in 2 if every adsorbate crowds every other), and wrongly in 3 of the 11 that didn't. It was off by 78 K (16%; +58 K) in 18 lowest reported temperatures of growth, against 47 K for guessing, and by 267 K (50%; +255 K) in 8 of decomposition, or 126 K (24%; +37 K) with graphite, against 86 K. Temperatures outside 50 to 650 °C count as those ends, and without graphite 9 of the 15 precursors didn't decompose below 650 °C. Most of the processes that grew the metal burn the ligands of Ru, Rh or Ir, and none confirms the model's growth from a chloride, or of a silicide or an aluminide. The model also missed our pass mark on published processes for Co, Cu, Ni, Pt, W and four nitrides, with no silicide or aluminide among them. They were listed beforehand, but the model was then changed after runs on closely related cycles, and a few weren't calculated. In rev-vdW-DF2 it grew the metal in 13 of 15 that did (7 if every adsorbate crowds every other, and 4 in RPBE), though two of those were only a Cu precursor's own decomposition. The count stayed at 13 until more of nitrogen's steps were added, which made it 14, but that came after these results had been seen, so the gain is no test. It grew the metal in just 2 of 12 more that had been set aside as poorer tests. It grew a conducting nitride in 2 of 10 that did, and only from 450 °C. Of 28 that gave an oxide, another nitride or nothing, it wrongly grew the conductor in 11 (4 with that crowding), and nothing in 14. With O₂ or O₃ as the only co-reactant, all 12 processes of Co, Cu, Ni and W really gave oxides, but it gave the metal in 7. It was off by a mean 122 K (23% of the absolute temperature; +89 K with its sign) in 11 lowest reported temperatures of growth, most of all on the nitrides, against 79 K for guessing their median. In 11 temperatures of decomposition, many only bounds and none on Cu or Ni, it was off by 264 K (51%; +264 K), or 135 K (26%; +84 K) with graphite, against 66 K. Those figures count as 650 °C the 2 that didn't grow below that, and the 7 that didn't decompose (1 with graphite)."], "members": [{"member": "Ni(CH2CHCH2)2", "note": "None up to 923 K in rev-vdW-DF2, r²SCAN+rVV10, optB88-vdW and RPBE. The cycles already deposit from 648 K in optB88-vdW (solid C) and 923 K in RPBE (solid C), and only the favouring of that solid keeps this from counting. How much of it would form wasn't calculated. Any metal from the precursor by itself grows at this compound face's rates, though it would soon cover the face, so such growth may be false. As the precursor lands, a ligand already lets go of much of its hold on the metal, so its binding includes that, and its first barriers aren't those of the whole molecule. Whether a search finds such a form is partly chance, and can make similar precursors' binding differ by over 2 eV. The precursor's carbon has no sink in the model's main runs, so any that stays shuts the face, and limits the growth by assumption. A lack of deposition by the precursor alone, or a window's upper end, is therefore no sign that it's stable. In the other limit, if its carbon can also become graphite with no barrier, which may be too easy, the precursor alone first goes on depositing at 125 °C in rev-vdW-DF2. Only bare C atoms and chains become graphite, so any other fragments can jam the face, and delay that by over 100 K. Growth counts as self-limited at 150 and 200 °C in optB88-vdW, though it's unlimited at a lower temperature. Only thresholds tell the two apart, so it may still rise in step with the dose. In rev-vdW-DF2 at 175 to 300 °C a dose converts or removes nearly all of the main solid in the one layer within reach, so with a deeper reach it might go on. Near or below the simulated amounts of Si*, DFT's layers rebuild the face or react, so their saturation is unsure, and a real face may go on reacting."}, {"member": "Ni(CH2CHCH2)Cp", "note": "None up to 923 K in rev-vdW-DF2, r²SCAN+rVV10, optB88-vdW and RPBE. Any metal from the precursor by itself grows at this compound face's rates, though it would soon cover the face, so such growth may be false. As the precursor lands, a ligand already lets go of much of its hold on the metal, so its binding includes that, and its first barriers aren't those of the whole molecule. Whether a search finds such a form is partly chance, and can make similar precursors' binding differ by over 2 eV. The precursor's carbon has no sink in the model's main runs, so any that stays shuts the face, and limits the growth by assumption. A lack of deposition by the precursor alone, or a window's upper end, is therefore no sign that it's stable. In the other limit, if its carbon can also become graphite with no barrier, which may be too easy, the precursor alone first goes on depositing at 475 °C in rev-vdW-DF2. Only bare C atoms and chains become graphite, so any other fragments can jam the face, and delay that by over 100 K. Near or below the simulated amounts of Si*, DFT's layers rebuild the face or react, so their saturation is unsure, and a real face may go on reacting."}, {"member": "Ni(CO)4", "note": "None up to 923 K in r²SCAN+rVV10 and optB88-vdW. Perhaps lower in rev-vdW-DF2. With shared crowding, 698 K. The cycles already deposit from 623 K in r²SCAN+rVV10 (solid C), and only the favouring of that solid keeps this from counting. How much of it would form wasn't calculated. Any metal from the precursor by itself grows at this compound face's rates, though it would soon cover the face, so such growth may be false. The precursor's carbon has no sink in the model's main runs, so any that stays shuts the face, and limits the growth by assumption. A lack of deposition by the precursor alone, or a window's upper end, is therefore no sign that it's stable. In the other limit, if its carbon can also become graphite with no barrier, which may be too easy, the precursor alone first goes on depositing at 50 °C in rev-vdW-DF2. Only bare C atoms and chains become graphite, so any other fragments can jam the face, and delay that by over 100 K. NiI2 leaves as fast as its vapour pressure in the model allows at 275 to 400 °C in r²SCAN+rVV10. That rate is an upper bound, and the pressure can be several powers of ten off, so any etching, onset or end of growth there is unsure. Near or below the simulated amounts of Si*, DFT's layers rebuild the face or react, so their saturation is unsure, and a real face may go on reacting.", "rev-vdW-DF2": 323.0, "RPBE": 923.0}, {"member": "Ni(EtCp)2", "note": "None up to 923 K in rev-vdW-DF2, r²SCAN+rVV10, optB88-vdW and RPBE. Any metal from the precursor by itself grows at this compound face's rates, though it would soon cover the face, so such growth may be false. At 600 to 625 °C in rev-vdW-DF2 the deposit rises in step with the precursor's dose, though the precursor alone deposits almost nothing. That run has only the shared steps, and may crowd the precursor's own O, N or Si differently, so either result may be false. The precursor's carbon has no sink in the model's main runs, so any that stays shuts the face, and limits the growth by assumption. A lack of deposition by the precursor alone, or a window's upper end, is therefore no sign that it's stable. In the other limit, if its carbon can also become graphite with no barrier, which may be too easy, the precursor alone first goes on depositing at 225 °C in rev-vdW-DF2. Only bare C atoms and chains become graphite, so any other fragments can jam the face, and delay that by over 100 K. Growth counts as self-limited at 425 to 550 °C in rev-vdW-DF2, though it's unlimited at a lower temperature. Only thresholds tell the two apart, so it may still rise in step with the dose. Near or below the simulated amounts of Si*, DFT's layers rebuild the face or react, so their saturation is unsure, and a real face may go on reacting."}, {"member": "Ni(Me-amd)2", "note": "None up to 923 K in r²SCAN+rVV10 and optB88-vdW. With shared crowding, 748 K. The cycles already deposit from 623 K in optB88-vdW (solid C), and only the favouring of that solid keeps this from counting. How much of it would form wasn't calculated. Any metal from the precursor by itself grows at this compound face's rates, though it would soon cover the face, so such growth may be false. As the precursor lands, a ligand already lets go of much of its hold on the metal, so its binding includes that, and its first barriers aren't those of the whole molecule. Whether a search finds such a form is partly chance, and can make similar precursors' binding differ by over 2 eV. The precursor's carbon has no sink in the model's main runs, so any that stays shuts the face, and limits the growth by assumption. A lack of deposition by the precursor alone, or a window's upper end, is therefore no sign that it's stable. In the other limit, if its carbon can also become graphite with no barrier, which may be too easy, the precursor alone first goes on depositing at 50 °C in rev-vdW-DF2. Only bare C atoms and chains become graphite, so any other fragments can jam the face, and delay that by over 100 K. NiI2 leaves as fast as its vapour pressure in the model allows at 275 to 400 °C in r²SCAN+rVV10. That rate is an upper bound, and the pressure can be several powers of ten off, so any etching, onset or end of growth there is unsure. Whether the film grows up to 400 °C in rev-vdW-DF2 is reversed if a metal atom can join or leave the film with one halogen, as at a kink. Near or below the simulated amounts of Si*, DFT's layers rebuild the face or react, so their saturation is unsure, and a real face may go on reacting.", "rev-vdW-DF2": 348.0, "RPBE": 923.0}, {"member": "Ni(PF3)4", "note": "None up to 923 K in rev-vdW-DF2, r²SCAN+rVV10, optB88-vdW and RPBE. Any metal from the precursor by itself grows at this compound face's rates, though it would soon cover the face, so such growth may be false. Growth counts as self-limited at 125 °C in optB88-vdW, though it's unlimited at a lower temperature. Only thresholds tell the two apart, so it may still rise in step with the dose. Near or below the simulated amounts of Si*, DFT's layers rebuild the face or react, so their saturation is unsure, and a real face may go on reacting."}, {"member": "Ni(dmap)2", "note": "None up to 923 K in rev-vdW-DF2, r²SCAN+rVV10, optB88-vdW and RPBE. Any metal from the precursor by itself grows at this compound face's rates, though it would soon cover the face, so such growth may be false. The precursor's carbon has no sink in the model's main runs, so any that stays shuts the face, and limits the growth by assumption. A lack of deposition by the precursor alone, or a window's upper end, is therefore no sign that it's stable. In the other limit, if its carbon can also become graphite with no barrier, which may be too easy, the precursor alone first goes on depositing at 425 °C in rev-vdW-DF2. Only bare C atoms and chains become graphite, so any other fragments can jam the face, and delay that by over 100 K. Near or below the simulated amounts of Si*, DFT's layers rebuild the face or react, so their saturation is unsure, and a real face may go on reacting."}, {"member": "Ni(iPr-amd)2", "note": "None up to 923 K in rev-vdW-DF2, r²SCAN+rVV10, optB88-vdW and RPBE. Any metal from the precursor by itself grows at this compound face's rates, though it would soon cover the face, so such growth may be false. At 50 and 125 to 175 °C in rev-vdW-DF2 the deposit rises in step with the precursor's dose, though the precursor alone deposits almost nothing. That run has only the shared steps, and may crowd the precursor's own O, N or Si differently, so either result may be false. The precursor's carbon has no sink in the model's main runs, so any that stays shuts the face, and limits the growth by assumption. A lack of deposition by the precursor alone, or a window's upper end, is therefore no sign that it's stable. In the other limit, if its carbon can also become graphite with no barrier, which may be too easy, the precursor alone first goes on depositing at 200 °C in rev-vdW-DF2. Only bare C atoms and chains become graphite, so any other fragments can jam the face, and delay that by over 100 K. At 300 °C in optB88-vdW the cycles don't settle, but swing, and their mean is given. Such swings need the model's uniform layer, and may not be real. In rev-vdW-DF2 at 250 to 300 °C a dose converts or removes nearly all of the main solid in the one layer within reach, so with a deeper reach it might go on. Near or below the simulated amounts of Si*, DFT's layers rebuild the face or react, so their saturation is unsure, and a real face may go on reacting."}, {"member": "Ni(iPr-dad)2", "note": "None up to 923 K in rev-vdW-DF2, r²SCAN+rVV10, optB88-vdW and RPBE. Any metal from the precursor by itself grows at this compound face's rates, though it would soon cover the face, so such growth may be false. At 250 to 275 °C in optB88-vdW the deposit rises in step with the precursor's dose, though the precursor alone deposits almost nothing. That run has only the shared steps, and may crowd the precursor's own O, N or Si differently, so either result may be false. The precursor's carbon has no sink in the model's main runs, so any that stays shuts the face, and limits the growth by assumption. A lack of deposition by the precursor alone, or a window's upper end, is therefore no sign that it's stable. In the other limit, if its carbon can also become graphite with no barrier, which may be too easy, the precursor alone first goes on depositing at 225 °C in rev-vdW-DF2. Only bare C atoms and chains become graphite, so any other fragments can jam the face, and delay that by over 100 K. Growth counts as self-limited at 325 to 650 °C in r²SCAN+rVV10; 225 °C in optB88-vdW, though it's unlimited at a lower temperature. Only thresholds tell the two apart, so it may still rise in step with the dose. Near or below the simulated amounts of Si*, DFT's layers rebuild the face or react, so their saturation is unsure, and a real face may go on reacting."}, {"member": "Ni(tmeda)Cl2", "note": "None up to 923 K in rev-vdW-DF2, r²SCAN+rVV10, optB88-vdW and RPBE. Any metal from the precursor by itself grows at this compound face's rates, though it would soon cover the face, so such growth may be false. The precursor's carbon has no sink in the model's main runs, so any that stays shuts the face, and limits the growth by assumption. A lack of deposition by the precursor alone, or a window's upper end, is therefore no sign that it's stable. In the other limit, if its carbon can also become graphite with no barrier, which may be too easy, the precursor alone first goes on depositing at 350 °C in rev-vdW-DF2. Only bare C atoms and chains become graphite, so any other fragments can jam the face, and delay that by over 100 K. NiCl2 leaves as fast as its vapour pressure in the model allows at 350 to 375 °C in r²SCAN+rVV10. That rate is an upper bound, and the pressure can be several powers of ten off, so any etching, onset or end of growth there is unsure. Each functional takes free Ni(tmeda)Cl2 at its own lowest spin, with 0 unpaired electrons in rev-vdW-DF2, but 2 in r²SCAN+rVV10 and 2 in RPBE. On the face they all began from rev-vdW-DF2's spin, so one that favours another may bind it too weakly, by up to several tenths of an eV. At 50 °C in r²SCAN+rVV10 the cycles don't settle, but swing, and their mean is given. Such swings need the model's uniform layer, and may not be real. In rev-vdW-DF2 at 50 to 400 °C a dose converts or removes nearly all of the main solid in the one layer within reach, so with a deeper reach it might go on. Near or below the simulated amounts of Si*, DFT's layers rebuild the face or react, so their saturation is unsure, and a real face may go on reacting."}, {"member": "NiCl2", "note": "None up to 923 K in rev-vdW-DF2, r²SCAN+rVV10, optB88-vdW and RPBE. For this halide the functionals may err downhill. rev-vdW-DF2's enthalpy of NiCl2(g) → Ni(s) + Cl2(g) at 25 °C is 0.29 eV, 63% under CCSD(T)'s 0.78 (which uses the metal's measured sublimation), and optB88-vdW's is near it. So their growth, above all by the precursor alone, may be false or begin too cold. Any metal from the precursor by itself grows at this compound face's rates, though it would soon cover the face, so such growth may be false. In rev-vdW-DF2 NiCl2's dose is over 10,000 times its vapour pressure at 50 to 275 °C, so it would probably just condense there. The model doesn't let it, so any growth there may be false. Growth counts as self-limited at 400 to 650 °C in RPBE, though it's unlimited at a lower temperature. Only thresholds tell the two apart, so it may still rise in step with the dose. In rev-vdW-DF2 at 50 to 400 °C a dose converts or removes nearly all of the main solid in the one layer within reach, so with a deeper reach it might go on. Near or below the simulated amounts of Cl* and Si*, DFT's layers rebuild the face or react, so their saturation is unsure, and a real face may go on reacting."}, {"member": "NiCp(NO)", "note": "None up to 923 K in rev-vdW-DF2, r²SCAN+rVV10, optB88-vdW and RPBE. As the precursor lands, a ligand already lets go of much of its hold on the metal, so its binding includes that, and its first barriers aren't those of the whole molecule. Whether a search finds such a form is partly chance, and can make similar precursors' binding differ by over 2 eV. The precursor's carbon has no sink in the model's main runs, so any that stays shuts the face, and limits the growth by assumption. A lack of deposition by the precursor alone, or a window's upper end, is therefore no sign that it's stable. In the other limit, if its carbon can also become graphite with no barrier, which may be too easy, the precursor alone first goes on depositing at 475 °C in rev-vdW-DF2. Only bare C atoms and chains become graphite, so any other fragments can jam the face, and delay that by over 100 K. Near or below the simulated amounts of Si*, DFT's layers rebuild the face or react, so their saturation is unsure, and a real face may go on reacting."}, {"member": "NiCp2", "note": "None up to 923 K in rev-vdW-DF2, r²SCAN+rVV10, optB88-vdW and RPBE. The precursor's carbon has no sink in the model's main runs, so any that stays shuts the face, and limits the growth by assumption. A lack of deposition by the precursor alone, or a window's upper end, is therefore no sign that it's stable. In the other limit, if its carbon can also become graphite with no barrier, which may be too easy, the precursor alone first goes on depositing at 450 °C in rev-vdW-DF2. Only bare C atoms and chains become graphite, so any other fragments can jam the face, and delay that by over 100 K. Near or below the simulated amounts of Si*, DFT's layers rebuild the face or react, so their saturation is unsure, and a real face may go on reacting."}], "agreement": {"margin": 25.0, "RPBE against rev-vdW-DF2": {"on_each_member's_sign": {"agree": 2, "disagree": 0}, "on_each_pair's_order": {"agree": 0, "disagree": 0, "too_close_to_tell": 1}, "mean_difference": 588.0, "mean_absolute_difference_as_percent_of_the_mean_size": 175.1, "mean_absolute_difference_in_changes_between_members_as_percent_of_their_mean_size": null}}}, {"quantity": "the lowest temperature at which the precursor by itself goes on depositing its metal, or a carbide, nitride, oxide or phosphide of it, in K", "methods_and_checks": ["Our own mean-field simulations of thermal ALD on one face of the film, every 25 °C from 50 to 650 °C, with rate constants from plane-wave DFT: rev-vdW-DF2's structures and vibrations, and each functional's single points. Doses are 10 Pa of the precursor for 2 s and 100 Pa of each co-reactant for 10 s. optB88-vdW is close kin to rev-vdW-DF2, and RPBE has no dispersion, which can give a molecule a false barrier to landing. The model has only the film's own surface and buries free carbon only where a quantity says so, so it can miss the decomposition that ends a real window. It assumes that by-products never return, so that an uphill cycle can run, that a dose of Si or B limits itself, and that just one layer of a compound film can react in a cycle, and mixes freely. It also assumes that H and a co-reactant's own species don't crowd the precursor's, though in DFT's layers they do. Many windows rest on that, so a note gives rev-vdW-DF2's value with shared crowding where it differs. Each cycle has its own list of steps, whose choice can change a carbon-bearing precursor's growth hundreds of times, and decide whether there is any. A full layer can jam, since a step's products need their whole size in it, which can give a false lack of growth. Growth can be very sensitive to those sizes: making one residue 7% smaller cut one cycle's a hundredfold, and giving fragments that differ only in H their own sizes, in place of one, moved some onsets by over 200 K, in several functionals alike. Growth counts as the film's where it's near its composition, the precursor doesn't go on depositing with its residues, and no one foreign solid stays favoured, with over one atom a nm² of its foreign elements on the face, through all the doses (in unlimited growth, the precursor's) of the last cycle, or of most of the last ones where they swing. One usually is after some dose, so a real film may be impure. Growth doesn't count as self-limited where a longer dose of the precursor, or of a co-reactant with Al or Zn, was found to raise the deposit steeply, to several layers. All four functionals put every checked deposition from a halide, a carbonyl or RuO4 too far uphill, by about half of its enthalpy's mean size, so a lack of growth, or etching, may be false even where they agree. This model missed our pass mark against published processes (70% of each outcome right, and temperatures within 50 K, better than guessing their median and 75% in order). So did an earlier version, whose cases guided its changes. It ran at its own doses, on flat faces, and is fitted to no case, but wasn't built blind to any. Growth counted, self-limited or not, at any temperature that the paper tried, unless one foreign solid stayed favoured. The figures are rev-vdW-DF2's. Its new cases are too few for a pass. Of 6 processes that grew the metal, it grew it in 3, but all of those are just old cases with one more dose. In 6 that grew an oxide or a nitride, it grew no metal, but nothing else either. For 7 precursors, its temperatures of decomposition were a mean 219 K from the published ones (42% of the absolute temperature; +162 K with its sign), or 120 K (23%; +40 K) if their carbon can become graphite, against 85 K for guessing their median. Many of the published ones are only upper bounds, and one is disputed. On the old cases, which are no test of the changes, it grew the metal in 19 of the 24 that did (RPBE in 4, and rev-vdW-DF2 in 2 if every adsorbate crowds every other), and wrongly in 3 of the 11 that didn't. It was off by 78 K (16%; +58 K) in 18 lowest reported temperatures of growth, against 47 K for guessing, and by 267 K (50%; +255 K) in 8 of decomposition, or 126 K (24%; +37 K) with graphite, against 86 K. Temperatures outside 50 to 650 °C count as those ends, and without graphite 9 of the 15 precursors didn't decompose below 650 °C. Most of the processes that grew the metal burn the ligands of Ru, Rh or Ir, and none confirms the model's growth from a chloride, or of a silicide or an aluminide. The model also missed our pass mark on published processes for Co, Cu, Ni, Pt, W and four nitrides, with no silicide or aluminide among them. They were listed beforehand, but the model was then changed after runs on closely related cycles, and a few weren't calculated. In rev-vdW-DF2 it grew the metal in 13 of 15 that did (7 if every adsorbate crowds every other, and 4 in RPBE), though two of those were only a Cu precursor's own decomposition. The count stayed at 13 until more of nitrogen's steps were added, which made it 14, but that came after these results had been seen, so the gain is no test. It grew the metal in just 2 of 12 more that had been set aside as poorer tests. It grew a conducting nitride in 2 of 10 that did, and only from 450 °C. Of 28 that gave an oxide, another nitride or nothing, it wrongly grew the conductor in 11 (4 with that crowding), and nothing in 14. With O₂ or O₃ as the only co-reactant, all 12 processes of Co, Cu, Ni and W really gave oxides, but it gave the metal in 7. It was off by a mean 122 K (23% of the absolute temperature; +89 K with its sign) in 11 lowest reported temperatures of growth, most of all on the nitrides, against 79 K for guessing their median. In 11 temperatures of decomposition, many only bounds and none on Cu or Ni, it was off by 264 K (51%; +264 K), or 135 K (26%; +84 K) with graphite, against 66 K. Those figures count as 650 °C the 2 that didn't grow below that, and the 7 that didn't decompose (1 with graphite)."], "members": [{"member": "Ni(CH2CHCH2)2", "note": "With shared crowding, 323 K. Any metal from the precursor by itself grows at this compound face's rates, though it would soon cover the face, so such growth may be false. As the precursor lands, a ligand already lets go of much of its hold on the metal, so its binding includes that, and its first barriers aren't those of the whole molecule. Whether a search finds such a form is partly chance, and can make similar precursors' binding differ by over 2 eV. The precursor's carbon has no sink in the model's main runs, so any that stays shuts the face, and limits the growth by assumption. A lack of deposition by the precursor alone, or a window's upper end, is therefore no sign that it's stable. In the other limit, if its carbon can also become graphite with no barrier, which may be too easy, the precursor alone first goes on depositing at 125 °C in rev-vdW-DF2. Only bare C atoms and chains become graphite, so any other fragments can jam the face, and delay that by over 100 K.", "rev-vdW-DF2": 398.0, "r²SCAN+rVV10": 423.0, "optB88-vdW": 398.0, "RPBE": 373.0}, {"member": "Ni(CH2CHCH2)Cp", "note": "No temperature can be given in rev-vdW-DF2, optB88-vdW and RPBE. With shared crowding, 673 K. Any metal from the precursor by itself grows at this compound face's rates, though it would soon cover the face, so such growth may be false. As the precursor lands, a ligand already lets go of much of its hold on the metal, so its binding includes that, and its first barriers aren't those of the whole molecule. Whether a search finds such a form is partly chance, and can make similar precursors' binding differ by over 2 eV. The precursor's carbon has no sink in the model's main runs, so any that stays shuts the face, and limits the growth by assumption. A lack of deposition by the precursor alone, or a window's upper end, is therefore no sign that it's stable. In the other limit, if its carbon can also become graphite with no barrier, which may be too easy, the precursor alone first goes on depositing at 475 °C in rev-vdW-DF2. Only bare C atoms and chains become graphite, so any other fragments can jam the face, and delay that by over 100 K.", "r²SCAN+rVV10": 873.0}, {"member": "Ni(CO)4", "note": "Perhaps lower in rev-vdW-DF2, r²SCAN+rVV10, optB88-vdW and RPBE. Any metal from the precursor by itself grows at this compound face's rates, though it would soon cover the face, so such growth may be false. The precursor's carbon has no sink in the model's main runs, so any that stays shuts the face, and limits the growth by assumption. A lack of deposition by the precursor alone, or a window's upper end, is therefore no sign that it's stable. In the other limit, if its carbon can also become graphite with no barrier, which may be too easy, the precursor alone first goes on depositing at 50 °C in rev-vdW-DF2. Only bare C atoms and chains become graphite, so any other fragments can jam the face, and delay that by over 100 K.", "rev-vdW-DF2": 323.0, "r²SCAN+rVV10": 323.0, "optB88-vdW": 323.0, "RPBE": 323.0}, {"member": "Ni(EtCp)2", "note": "No temperature can be given in r²SCAN+rVV10 and RPBE. Any metal from the precursor by itself grows at this compound face's rates, though it would soon cover the face, so such growth may be false. At 600 to 625 °C in rev-vdW-DF2 the deposit rises in step with the precursor's dose, though the precursor alone deposits almost nothing. That run has only the shared steps, and may crowd the precursor's own O, N or Si differently, so either result may be false. The precursor's carbon has no sink in the model's main runs, so any that stays shuts the face, and limits the growth by assumption. A lack of deposition by the precursor alone, or a window's upper end, is therefore no sign that it's stable. In the other limit, if its carbon can also become graphite with no barrier, which may be too easy, the precursor alone first goes on depositing at 225 °C in rev-vdW-DF2. Only bare C atoms and chains become graphite, so any other fragments can jam the face, and delay that by over 100 K.", "rev-vdW-DF2": 498.0, "optB88-vdW": 498.0}, {"member": "Ni(Me-amd)2", "note": "Perhaps lower in rev-vdW-DF2, r²SCAN+rVV10, optB88-vdW and RPBE. Any metal from the precursor by itself grows at this compound face's rates, though it would soon cover the face, so such growth may be false. As the precursor lands, a ligand already lets go of much of its hold on the metal, so its binding includes that, and its first barriers aren't those of the whole molecule. Whether a search finds such a form is partly chance, and can make similar precursors' binding differ by over 2 eV. The precursor's carbon has no sink in the model's main runs, so any that stays shuts the face, and limits the growth by assumption. A lack of deposition by the precursor alone, or a window's upper end, is therefore no sign that it's stable. In the other limit, if its carbon can also become graphite with no barrier, which may be too easy, the precursor alone first goes on depositing at 50 °C in rev-vdW-DF2. Only bare C atoms and chains become graphite, so any other fragments can jam the face, and delay that by over 100 K.", "rev-vdW-DF2": 323.0, "r²SCAN+rVV10": 323.0, "optB88-vdW": 323.0, "RPBE": 323.0}, {"member": "Ni(PF3)4", "note": "None up to 923 K in RPBE. Perhaps lower in r²SCAN+rVV10. Any metal from the precursor by itself grows at this compound face's rates, though it would soon cover the face, so such growth may be false.", "rev-vdW-DF2": 348.0, "r²SCAN+rVV10": 323.0, "optB88-vdW": 348.0}, {"member": "Ni(dmap)2", "note": "No temperature can be given in RPBE. With shared crowding, 323 K. Any metal from the precursor by itself grows at this compound face's rates, though it would soon cover the face, so such growth may be false. The precursor's carbon has no sink in the model's main runs, so any that stays shuts the face, and limits the growth by assumption. A lack of deposition by the precursor alone, or a window's upper end, is therefore no sign that it's stable. In the other limit, if its carbon can also become graphite with no barrier, which may be too easy, the precursor alone first goes on depositing at 425 °C in rev-vdW-DF2. Only bare C atoms and chains become graphite, so any other fragments can jam the face, and delay that by over 100 K.", "rev-vdW-DF2": 698.0, "r²SCAN+rVV10": 748.0, "optB88-vdW": 723.0}, {"member": "Ni(iPr-amd)2", "note": "No temperature can be given in RPBE. Perhaps lower in optB88-vdW. With shared crowding, 323 K. Any metal from the precursor by itself grows at this compound face's rates, though it would soon cover the face, so such growth may be false. At 50 and 125 to 175 °C in rev-vdW-DF2 the deposit rises in step with the precursor's dose, though the precursor alone deposits almost nothing. That run has only the shared steps, and may crowd the precursor's own O, N or Si differently, so either result may be false. The precursor's carbon has no sink in the model's main runs, so any that stays shuts the face, and limits the growth by assumption. A lack of deposition by the precursor alone, or a window's upper end, is therefore no sign that it's stable. In the other limit, if its carbon can also become graphite with no barrier, which may be too easy, the precursor alone first goes on depositing at 200 °C in rev-vdW-DF2. Only bare C atoms and chains become graphite, so any other fragments can jam the face, and delay that by over 100 K.", "rev-vdW-DF2": 473.0, "r²SCAN+rVV10": 548.0, "optB88-vdW": 323.0}, {"member": "Ni(iPr-dad)2", "note": "No temperature can be given in RPBE. With shared crowding, 523 K. Any metal from the precursor by itself grows at this compound face's rates, though it would soon cover the face, so such growth may be false. At 250 to 275 °C in optB88-vdW the deposit rises in step with the precursor's dose, though the precursor alone deposits almost nothing. That run has only the shared steps, and may crowd the precursor's own O, N or Si differently, so either result may be false. The precursor's carbon has no sink in the model's main runs, so any that stays shuts the face, and limits the growth by assumption. A lack of deposition by the precursor alone, or a window's upper end, is therefore no sign that it's stable. In the other limit, if its carbon can also become graphite with no barrier, which may be too easy, the precursor alone first goes on depositing at 225 °C in rev-vdW-DF2. Only bare C atoms and chains become graphite, so any other fragments can jam the face, and delay that by over 100 K.", "rev-vdW-DF2": 498.0, "r²SCAN+rVV10": 548.0, "optB88-vdW": 473.0}, {"member": "Ni(tmeda)Cl2", "note": "With shared crowding, 673 K. Any metal from the precursor by itself grows at this compound face's rates, though it would soon cover the face, so such growth may be false. The precursor's carbon has no sink in the model's main runs, so any that stays shuts the face, and limits the growth by assumption. A lack of deposition by the precursor alone, or a window's upper end, is therefore no sign that it's stable. In the other limit, if its carbon can also become graphite with no barrier, which may be too easy, the precursor alone first goes on depositing at 350 °C in rev-vdW-DF2. Only bare C atoms and chains become graphite, so any other fragments can jam the face, and delay that by over 100 K. NiCl2 leaves as fast as its vapour pressure in the model allows at 350 to 375 °C in r²SCAN+rVV10. That rate is an upper bound, and the pressure can be several powers of ten off, so any etching, onset or end of growth there is unsure. Each functional takes free Ni(tmeda)Cl2 at its own lowest spin, with 0 unpaired electrons in rev-vdW-DF2, but 2 in r²SCAN+rVV10 and 2 in RPBE. On the face they all began from rev-vdW-DF2's spin, so one that favours another may bind it too weakly, by up to several tenths of an eV.", "rev-vdW-DF2": 623.0, "r²SCAN+rVV10": 723.0, "optB88-vdW": 673.0, "RPBE": 848.0}, {"member": "NiCl2", "note": "For this halide the functionals may err downhill. rev-vdW-DF2's enthalpy of NiCl2(g) → Ni(s) + Cl2(g) at 25 °C is 0.29 eV, 63% under CCSD(T)'s 0.78 (which uses the metal's measured sublimation), and optB88-vdW's is near it. So their growth, above all by the precursor alone, may be false or begin too cold. Any metal from the precursor by itself grows at this compound face's rates, though it would soon cover the face, so such growth may be false. In rev-vdW-DF2 NiCl2's dose is over 10,000 times its vapour pressure at 50 to 275 °C, so it would probably just condense there. The model doesn't let it, so any growth there may be false. Near or below the simulated amounts of Cl*, DFT's layers rebuild the face or react, so their saturation is unsure, and a real face may go on reacting.", "rev-vdW-DF2": 448.0, "r²SCAN+rVV10": 923.0, "optB88-vdW": 498.0, "RPBE": 898.0}, {"member": "NiCp(NO)", "note": "No temperature can be given in rev-vdW-DF2, r²SCAN+rVV10, optB88-vdW and RPBE. With shared crowding, 798 K. As the precursor lands, a ligand already lets go of much of its hold on the metal, so its binding includes that, and its first barriers aren't those of the whole molecule. Whether a search finds such a form is partly chance, and can make similar precursors' binding differ by over 2 eV. The precursor's carbon has no sink in the model's main runs, so any that stays shuts the face, and limits the growth by assumption. A lack of deposition by the precursor alone, or a window's upper end, is therefore no sign that it's stable. In the other limit, if its carbon can also become graphite with no barrier, which may be too easy, the precursor alone first goes on depositing at 475 °C in rev-vdW-DF2. Only bare C atoms and chains become graphite, so any other fragments can jam the face, and delay that by over 100 K."}, {"member": "NiCp2", "note": "No temperature can be given in rev-vdW-DF2, r²SCAN+rVV10, optB88-vdW and RPBE. With shared crowding, 798 K. The precursor's carbon has no sink in the model's main runs, so any that stays shuts the face, and limits the growth by assumption. A lack of deposition by the precursor alone, or a window's upper end, is therefore no sign that it's stable. In the other limit, if its carbon can also become graphite with no barrier, which may be too easy, the precursor alone first goes on depositing at 450 °C in rev-vdW-DF2. Only bare C atoms and chains become graphite, so any other fragments can jam the face, and delay that by over 100 K."}], "agreement": {"margin": 25.0, "all methods but RPBE": {"on_each_member's_sign": {"agree": 10, "disagree": 0}, "on_each_pair's_order": {"agree": 29, "disagree": 4, "too_close_to_tell": 12}}, "all methods": {"on_each_member's_sign": {"agree": 10, "disagree": 0}, "on_each_pair's_order": {"agree": 29, "disagree": 4, "too_close_to_tell": 12}}, "r²SCAN+rVV10 against rev-vdW-DF2": {"on_each_member's_sign": {"agree": 9, "disagree": 0}, "on_each_pair's_order": {"agree": 27, "disagree": 3, "too_close_to_tell": 6}, "mean_difference": 83.3, "mean_absolute_difference_as_percent_of_the_mean_size": 19.4, "mean_absolute_difference_in_changes_between_members_as_percent_of_their_mean_size": 89.2}, "optB88-vdW against rev-vdW-DF2": {"on_each_member's_sign": {"agree": 10, "disagree": 0}, "on_each_pair's_order": {"agree": 32, "disagree": 1, "too_close_to_tell": 12}, "mean_difference": -5.0, "mean_absolute_difference_as_percent_of_the_mean_size": 6.5, "mean_absolute_difference_in_changes_between_members_as_percent_of_their_mean_size": 37.4}, "RPBE against rev-vdW-DF2": {"on_each_member's_sign": {"agree": 5, "disagree": 0}, "on_each_pair's_order": {"agree": 8, "disagree": 1, "too_close_to_tell": 1}, "mean_difference": 130.0, "mean_absolute_difference_as_percent_of_the_mean_size": 33.1, "mean_absolute_difference_in_changes_between_members_as_percent_of_their_mean_size": 162.1}}}, {"quantity": "the lowest temperature at which one dose of the precursor by itself leaves a C atom a nm² in broken ligands, in K", "methods_and_checks": ["Our own mean-field simulations of thermal ALD on one face of the film, every 25 °C from 50 to 650 °C, with rate constants from plane-wave DFT: rev-vdW-DF2's structures and vibrations, and each functional's single points. Doses are 10 Pa of the precursor for 2 s and 100 Pa of each co-reactant for 10 s. optB88-vdW is close kin to rev-vdW-DF2, and RPBE has no dispersion, which can give a molecule a false barrier to landing. The model has only the film's own surface and buries free carbon only where a quantity says so, so it can miss the decomposition that ends a real window. It assumes that by-products never return, so that an uphill cycle can run, that a dose of Si or B limits itself, and that just one layer of a compound film can react in a cycle, and mixes freely. It also assumes that H and a co-reactant's own species don't crowd the precursor's, though in DFT's layers they do. Many windows rest on that, so a note gives rev-vdW-DF2's value with shared crowding where it differs. Each cycle has its own list of steps, whose choice can change a carbon-bearing precursor's growth hundreds of times, and decide whether there is any. A full layer can jam, since a step's products need their whole size in it, which can give a false lack of growth. Growth can be very sensitive to those sizes: making one residue 7% smaller cut one cycle's a hundredfold, and giving fragments that differ only in H their own sizes, in place of one, moved some onsets by over 200 K, in several functionals alike. Growth counts as the film's where it's near its composition, the precursor doesn't go on depositing with its residues, and no one foreign solid stays favoured, with over one atom a nm² of its foreign elements on the face, through all the doses (in unlimited growth, the precursor's) of the last cycle, or of most of the last ones where they swing. One usually is after some dose, so a real film may be impure. Growth doesn't count as self-limited where a longer dose of the precursor, or of a co-reactant with Al or Zn, was found to raise the deposit steeply, to several layers. All four functionals put every checked deposition from a halide, a carbonyl or RuO4 too far uphill, by about half of its enthalpy's mean size, so a lack of growth, or etching, may be false even where they agree. This model missed our pass mark against published processes (70% of each outcome right, and temperatures within 50 K, better than guessing their median and 75% in order). So did an earlier version, whose cases guided its changes. It ran at its own doses, on flat faces, and is fitted to no case, but wasn't built blind to any. Growth counted, self-limited or not, at any temperature that the paper tried, unless one foreign solid stayed favoured. The figures are rev-vdW-DF2's. Its new cases are too few for a pass. Of 6 processes that grew the metal, it grew it in 3, but all of those are just old cases with one more dose. In 6 that grew an oxide or a nitride, it grew no metal, but nothing else either. For 7 precursors, its temperatures of decomposition were a mean 219 K from the published ones (42% of the absolute temperature; +162 K with its sign), or 120 K (23%; +40 K) if their carbon can become graphite, against 85 K for guessing their median. Many of the published ones are only upper bounds, and one is disputed. On the old cases, which are no test of the changes, it grew the metal in 19 of the 24 that did (RPBE in 4, and rev-vdW-DF2 in 2 if every adsorbate crowds every other), and wrongly in 3 of the 11 that didn't. It was off by 78 K (16%; +58 K) in 18 lowest reported temperatures of growth, against 47 K for guessing, and by 267 K (50%; +255 K) in 8 of decomposition, or 126 K (24%; +37 K) with graphite, against 86 K. Temperatures outside 50 to 650 °C count as those ends, and without graphite 9 of the 15 precursors didn't decompose below 650 °C. Most of the processes that grew the metal burn the ligands of Ru, Rh or Ir, and none confirms the model's growth from a chloride, or of a silicide or an aluminide. The model also missed our pass mark on published processes for Co, Cu, Ni, Pt, W and four nitrides, with no silicide or aluminide among them. They were listed beforehand, but the model was then changed after runs on closely related cycles, and a few weren't calculated. In rev-vdW-DF2 it grew the metal in 13 of 15 that did (7 if every adsorbate crowds every other, and 4 in RPBE), though two of those were only a Cu precursor's own decomposition. The count stayed at 13 until more of nitrogen's steps were added, which made it 14, but that came after these results had been seen, so the gain is no test. It grew the metal in just 2 of 12 more that had been set aside as poorer tests. It grew a conducting nitride in 2 of 10 that did, and only from 450 °C. Of 28 that gave an oxide, another nitride or nothing, it wrongly grew the conductor in 11 (4 with that crowding), and nothing in 14. With O₂ or O₃ as the only co-reactant, all 12 processes of Co, Cu, Ni and W really gave oxides, but it gave the metal in 7. It was off by a mean 122 K (23% of the absolute temperature; +89 K with its sign) in 11 lowest reported temperatures of growth, most of all on the nitrides, against 79 K for guessing their median. In 11 temperatures of decomposition, many only bounds and none on Cu or Ni, it was off by 264 K (51%; +264 K), or 135 K (26%; +84 K) with graphite, against 66 K. Those figures count as 650 °C the 2 that didn't grow below that, and the 7 that didn't decompose (1 with graphite)."], "members": [{"member": "Ni(CH2CHCH2)2", "note": "Perhaps lower in rev-vdW-DF2, r²SCAN+rVV10, optB88-vdW and RPBE. Any metal from the precursor by itself grows at this compound face's rates, though it would soon cover the face, so such growth may be false. As the precursor lands, a ligand already lets go of much of its hold on the metal, so its binding includes that, and its first barriers aren't those of the whole molecule. Whether a search finds such a form is partly chance, and can make similar precursors' binding differ by over 2 eV. The precursor's carbon has no sink in the model's main runs, so any that stays shuts the face, and limits the growth by assumption. A lack of deposition by the precursor alone, or a window's upper end, is therefore no sign that it's stable. In the other limit, if its carbon can also become graphite with no barrier, which may be too easy, the precursor alone first goes on depositing at 125 °C in rev-vdW-DF2. Only bare C atoms and chains become graphite, so any other fragments can jam the face, and delay that by over 100 K.", "rev-vdW-DF2": 323.0, "r²SCAN+rVV10": 323.0, "optB88-vdW": 323.0, "RPBE": 323.0}, {"member": "Ni(CH2CHCH2)Cp", "note": "Perhaps lower in rev-vdW-DF2, r²SCAN+rVV10, optB88-vdW and RPBE. Any metal from the precursor by itself grows at this compound face's rates, though it would soon cover the face, so such growth may be false. As the precursor lands, a ligand already lets go of much of its hold on the metal, so its binding includes that, and its first barriers aren't those of the whole molecule. Whether a search finds such a form is partly chance, and can make similar precursors' binding differ by over 2 eV. The precursor's carbon has no sink in the model's main runs, so any that stays shuts the face, and limits the growth by assumption. A lack of deposition by the precursor alone, or a window's upper end, is therefore no sign that it's stable. In the other limit, if its carbon can also become graphite with no barrier, which may be too easy, the precursor alone first goes on depositing at 475 °C in rev-vdW-DF2. Only bare C atoms and chains become graphite, so any other fragments can jam the face, and delay that by over 100 K.", "rev-vdW-DF2": 323.0, "r²SCAN+rVV10": 323.0, "optB88-vdW": 323.0, "RPBE": 323.0}, {"member": "Ni(CO)4", "note": "None up to 923 K in rev-vdW-DF2, r²SCAN+rVV10, optB88-vdW and RPBE. Any metal from the precursor by itself grows at this compound face's rates, though it would soon cover the face, so such growth may be false. The precursor's carbon has no sink in the model's main runs, so any that stays shuts the face, and limits the growth by assumption. A lack of deposition by the precursor alone, or a window's upper end, is therefore no sign that it's stable. In the other limit, if its carbon can also become graphite with no barrier, which may be too easy, the precursor alone first goes on depositing at 50 °C in rev-vdW-DF2. Only bare C atoms and chains become graphite, so any other fragments can jam the face, and delay that by over 100 K."}, {"member": "Ni(EtCp)2", "note": "None up to 923 K in RPBE. Perhaps lower in rev-vdW-DF2, r²SCAN+rVV10 and optB88-vdW. Any metal from the precursor by itself grows at this compound face's rates, though it would soon cover the face, so such growth may be false. At 600 to 625 °C in rev-vdW-DF2 the deposit rises in step with the precursor's dose, though the precursor alone deposits almost nothing. That run has only the shared steps, and may crowd the precursor's own O, N or Si differently, so either result may be false. The precursor's carbon has no sink in the model's main runs, so any that stays shuts the face, and limits the growth by assumption. A lack of deposition by the precursor alone, or a window's upper end, is therefore no sign that it's stable. In the other limit, if its carbon can also become graphite with no barrier, which may be too easy, the precursor alone first goes on depositing at 225 °C in rev-vdW-DF2. Only bare C atoms and chains become graphite, so any other fragments can jam the face, and delay that by over 100 K.", "rev-vdW-DF2": 323.0, "r²SCAN+rVV10": 323.0, "optB88-vdW": 323.0}, {"member": "Ni(Me-amd)2", "note": "Perhaps lower in rev-vdW-DF2, r²SCAN+rVV10, optB88-vdW and RPBE. Any metal from the precursor by itself grows at this compound face's rates, though it would soon cover the face, so such growth may be false. As the precursor lands, a ligand already lets go of much of its hold on the metal, so its binding includes that, and its first barriers aren't those of the whole molecule. Whether a search finds such a form is partly chance, and can make similar precursors' binding differ by over 2 eV. The precursor's carbon has no sink in the model's main runs, so any that stays shuts the face, and limits the growth by assumption. A lack of deposition by the precursor alone, or a window's upper end, is therefore no sign that it's stable. In the other limit, if its carbon can also become graphite with no barrier, which may be too easy, the precursor alone first goes on depositing at 50 °C in rev-vdW-DF2. Only bare C atoms and chains become graphite, so any other fragments can jam the face, and delay that by over 100 K.", "rev-vdW-DF2": 323.0, "r²SCAN+rVV10": 323.0, "optB88-vdW": 323.0, "RPBE": 323.0}, {"member": "Ni(dmap)2", "note": "None up to 923 K in RPBE. Perhaps lower in rev-vdW-DF2, r²SCAN+rVV10 and optB88-vdW. With shared crowding, 373 K. Any metal from the precursor by itself grows at this compound face's rates, though it would soon cover the face, so such growth may be false. The precursor's carbon has no sink in the model's main runs, so any that stays shuts the face, and limits the growth by assumption. A lack of deposition by the precursor alone, or a window's upper end, is therefore no sign that it's stable. In the other limit, if its carbon can also become graphite with no barrier, which may be too easy, the precursor alone first goes on depositing at 425 °C in rev-vdW-DF2. Only bare C atoms and chains become graphite, so any other fragments can jam the face, and delay that by over 100 K.", "rev-vdW-DF2": 323.0, "r²SCAN+rVV10": 323.0, "optB88-vdW": 323.0}, {"member": "Ni(iPr-amd)2", "note": "None up to 923 K in RPBE. Perhaps lower in rev-vdW-DF2, r²SCAN+rVV10 and optB88-vdW. Any metal from the precursor by itself grows at this compound face's rates, though it would soon cover the face, so such growth may be false. At 50 and 125 to 175 °C in rev-vdW-DF2 the deposit rises in step with the precursor's dose, though the precursor alone deposits almost nothing. That run has only the shared steps, and may crowd the precursor's own O, N or Si differently, so either result may be false. The precursor's carbon has no sink in the model's main runs, so any that stays shuts the face, and limits the growth by assumption. A lack of deposition by the precursor alone, or a window's upper end, is therefore no sign that it's stable. In the other limit, if its carbon can also become graphite with no barrier, which may be too easy, the precursor alone first goes on depositing at 200 °C in rev-vdW-DF2. Only bare C atoms and chains become graphite, so any other fragments can jam the face, and delay that by over 100 K.", "rev-vdW-DF2": 323.0, "r²SCAN+rVV10": 323.0, "optB88-vdW": 323.0}, {"member": "Ni(iPr-dad)2", "note": "None up to 923 K in RPBE. Perhaps lower in rev-vdW-DF2. Any metal from the precursor by itself grows at this compound face's rates, though it would soon cover the face, so such growth may be false. At 250 to 275 °C in optB88-vdW the deposit rises in step with the precursor's dose, though the precursor alone deposits almost nothing. That run has only the shared steps, and may crowd the precursor's own O, N or Si differently, so either result may be false. The precursor's carbon has no sink in the model's main runs, so any that stays shuts the face, and limits the growth by assumption. A lack of deposition by the precursor alone, or a window's upper end, is therefore no sign that it's stable. In the other limit, if its carbon can also become graphite with no barrier, which may be too easy, the precursor alone first goes on depositing at 225 °C in rev-vdW-DF2. Only bare C atoms and chains become graphite, so any other fragments can jam the face, and delay that by over 100 K.", "rev-vdW-DF2": 323.0, "r²SCAN+rVV10": 348.0, "optB88-vdW": 348.0}, {"member": "Ni(tmeda)Cl2", "note": "None up to 923 K in RPBE. With shared crowding, 698 K. Any metal from the precursor by itself grows at this compound face's rates, though it would soon cover the face, so such growth may be false. The precursor's carbon has no sink in the model's main runs, so any that stays shuts the face, and limits the growth by assumption. A lack of deposition by the precursor alone, or a window's upper end, is therefore no sign that it's stable. In the other limit, if its carbon can also become graphite with no barrier, which may be too easy, the precursor alone first goes on depositing at 350 °C in rev-vdW-DF2. Only bare C atoms and chains become graphite, so any other fragments can jam the face, and delay that by over 100 K. NiCl2 leaves as fast as its vapour pressure in the model allows at 350 to 375 °C in r²SCAN+rVV10. That rate is an upper bound, and the pressure can be several powers of ten off, so any etching, onset or end of growth there is unsure. Each functional takes free Ni(tmeda)Cl2 at its own lowest spin, with 0 unpaired electrons in rev-vdW-DF2, but 2 in r²SCAN+rVV10 and 2 in RPBE. On the face they all began from rev-vdW-DF2's spin, so one that favours another may bind it too weakly, by up to several tenths of an eV.", "rev-vdW-DF2": 598.0, "r²SCAN+rVV10": 598.0, "optB88-vdW": 648.0}, {"member": "NiCp(NO)", "note": "With shared crowding, 473 K. As the precursor lands, a ligand already lets go of much of its hold on the metal, so its binding includes that, and its first barriers aren't those of the whole molecule. Whether a search finds such a form is partly chance, and can make similar precursors' binding differ by over 2 eV. The precursor's carbon has no sink in the model's main runs, so any that stays shuts the face, and limits the growth by assumption. A lack of deposition by the precursor alone, or a window's upper end, is therefore no sign that it's stable. In the other limit, if its carbon can also become graphite with no barrier, which may be too easy, the precursor alone first goes on depositing at 475 °C in rev-vdW-DF2. Only bare C atoms and chains become graphite, so any other fragments can jam the face, and delay that by over 100 K.", "rev-vdW-DF2": 398.0, "r²SCAN+rVV10": 423.0, "optB88-vdW": 373.0, "RPBE": 373.0}, {"member": "NiCp2", "note": "None up to 923 K in RPBE. Perhaps lower in rev-vdW-DF2, r²SCAN+rVV10 and optB88-vdW. With shared crowding, 373 K. The precursor's carbon has no sink in the model's main runs, so any that stays shuts the face, and limits the growth by assumption. A lack of deposition by the precursor alone, or a window's upper end, is therefore no sign that it's stable. In the other limit, if its carbon can also become graphite with no barrier, which may be too easy, the precursor alone first goes on depositing at 450 °C in rev-vdW-DF2. Only bare C atoms and chains become graphite, so any other fragments can jam the face, and delay that by over 100 K.", "rev-vdW-DF2": 323.0, "r²SCAN+rVV10": 323.0, "optB88-vdW": 323.0}], "agreement": {"margin": 25.0, "all methods but RPBE": {"on_each_member's_sign": {"agree": 10, "disagree": 0}, "on_each_pair's_order": {"agree": 16, "disagree": 0, "too_close_to_tell": 29}}, "all methods": {"on_each_member's_sign": {"agree": 10, "disagree": 0}, "on_each_pair's_order": {"agree": 16, "disagree": 0, "too_close_to_tell": 29}}, "r²SCAN+rVV10 against rev-vdW-DF2": {"on_each_member's_sign": {"agree": 10, "disagree": 0}, "on_each_pair's_order": {"agree": 17, "disagree": 0, "too_close_to_tell": 28}, "mean_difference": 5.0, "mean_absolute_difference_as_percent_of_the_mean_size": 1.4, "mean_absolute_difference_in_changes_between_members_as_percent_of_their_mean_size": 13.3}, "optB88-vdW against rev-vdW-DF2": {"on_each_member's_sign": {"agree": 10, "disagree": 0}, "on_each_pair's_order": {"agree": 16, "disagree": 0, "too_close_to_tell": 29}, "mean_difference": 5.0, "mean_absolute_difference_as_percent_of_the_mean_size": 2.8, "mean_absolute_difference_in_changes_between_members_as_percent_of_their_mean_size": 28.3}, "RPBE against rev-vdW-DF2": {"on_each_member's_sign": {"agree": 4, "disagree": 0}, "on_each_pair's_order": {"agree": 3, "disagree": 0, "too_close_to_tell": 3}, "mean_difference": -6.25, "mean_absolute_difference_as_percent_of_the_mean_size": 1.8, "mean_absolute_difference_in_changes_between_members_as_percent_of_their_mean_size": 33.3}}}, {"quantity": "the lowest temperature at which the precursor by itself goes on depositing if its carbon can also become graphite with no barrier, in K", "methods_and_checks": ["Our own mean-field simulations of thermal ALD on one face of the film, every 25 °C from 50 to 650 °C, with rate constants from plane-wave DFT: rev-vdW-DF2's structures and vibrations, and each functional's single points. Doses are 10 Pa of the precursor for 2 s and 100 Pa of each co-reactant for 10 s. optB88-vdW is close kin to rev-vdW-DF2, and RPBE has no dispersion, which can give a molecule a false barrier to landing. The model has only the film's own surface and buries free carbon only where a quantity says so, so it can miss the decomposition that ends a real window. It assumes that by-products never return, so that an uphill cycle can run, that a dose of Si or B limits itself, and that just one layer of a compound film can react in a cycle, and mixes freely. It also assumes that H and a co-reactant's own species don't crowd the precursor's, though in DFT's layers they do. Many windows rest on that, so a note gives rev-vdW-DF2's value with shared crowding where it differs. Each cycle has its own list of steps, whose choice can change a carbon-bearing precursor's growth hundreds of times, and decide whether there is any. A full layer can jam, since a step's products need their whole size in it, which can give a false lack of growth. Growth can be very sensitive to those sizes: making one residue 7% smaller cut one cycle's a hundredfold, and giving fragments that differ only in H their own sizes, in place of one, moved some onsets by over 200 K, in several functionals alike. Growth counts as the film's where it's near its composition, the precursor doesn't go on depositing with its residues, and no one foreign solid stays favoured, with over one atom a nm² of its foreign elements on the face, through all the doses (in unlimited growth, the precursor's) of the last cycle, or of most of the last ones where they swing. One usually is after some dose, so a real film may be impure. Growth doesn't count as self-limited where a longer dose of the precursor, or of a co-reactant with Al or Zn, was found to raise the deposit steeply, to several layers. All four functionals put every checked deposition from a halide, a carbonyl or RuO4 too far uphill, by about half of its enthalpy's mean size, so a lack of growth, or etching, may be false even where they agree. This model missed our pass mark against published processes (70% of each outcome right, and temperatures within 50 K, better than guessing their median and 75% in order). So did an earlier version, whose cases guided its changes. It ran at its own doses, on flat faces, and is fitted to no case, but wasn't built blind to any. Growth counted, self-limited or not, at any temperature that the paper tried, unless one foreign solid stayed favoured. The figures are rev-vdW-DF2's. Its new cases are too few for a pass. Of 6 processes that grew the metal, it grew it in 3, but all of those are just old cases with one more dose. In 6 that grew an oxide or a nitride, it grew no metal, but nothing else either. For 7 precursors, its temperatures of decomposition were a mean 219 K from the published ones (42% of the absolute temperature; +162 K with its sign), or 120 K (23%; +40 K) if their carbon can become graphite, against 85 K for guessing their median. Many of the published ones are only upper bounds, and one is disputed. On the old cases, which are no test of the changes, it grew the metal in 19 of the 24 that did (RPBE in 4, and rev-vdW-DF2 in 2 if every adsorbate crowds every other), and wrongly in 3 of the 11 that didn't. It was off by 78 K (16%; +58 K) in 18 lowest reported temperatures of growth, against 47 K for guessing, and by 267 K (50%; +255 K) in 8 of decomposition, or 126 K (24%; +37 K) with graphite, against 86 K. Temperatures outside 50 to 650 °C count as those ends, and without graphite 9 of the 15 precursors didn't decompose below 650 °C. Most of the processes that grew the metal burn the ligands of Ru, Rh or Ir, and none confirms the model's growth from a chloride, or of a silicide or an aluminide. The model also missed our pass mark on published processes for Co, Cu, Ni, Pt, W and four nitrides, with no silicide or aluminide among them. They were listed beforehand, but the model was then changed after runs on closely related cycles, and a few weren't calculated. In rev-vdW-DF2 it grew the metal in 13 of 15 that did (7 if every adsorbate crowds every other, and 4 in RPBE), though two of those were only a Cu precursor's own decomposition. The count stayed at 13 until more of nitrogen's steps were added, which made it 14, but that came after these results had been seen, so the gain is no test. It grew the metal in just 2 of 12 more that had been set aside as poorer tests. It grew a conducting nitride in 2 of 10 that did, and only from 450 °C. Of 28 that gave an oxide, another nitride or nothing, it wrongly grew the conductor in 11 (4 with that crowding), and nothing in 14. With O₂ or O₃ as the only co-reactant, all 12 processes of Co, Cu, Ni and W really gave oxides, but it gave the metal in 7. It was off by a mean 122 K (23% of the absolute temperature; +89 K with its sign) in 11 lowest reported temperatures of growth, most of all on the nitrides, against 79 K for guessing their median. In 11 temperatures of decomposition, many only bounds and none on Cu or Ni, it was off by 264 K (51%; +264 K), or 135 K (26%; +84 K) with graphite, against 66 K. Those figures count as 650 °C the 2 that didn't grow below that, and the 7 that didn't decompose (1 with graphite)."], "members": [{"member": "Ni(CH2CHCH2)2", "note": "With shared crowding, 323 K. Any metal from the precursor by itself grows at this compound face's rates, though it would soon cover the face, so such growth may be false. As the precursor lands, a ligand already lets go of much of its hold on the metal, so its binding includes that, and its first barriers aren't those of the whole molecule. Whether a search finds such a form is partly chance, and can make similar precursors' binding differ by over 2 eV. The precursor's carbon has no sink in the model's main runs, so any that stays shuts the face, and limits the growth by assumption. A lack of deposition by the precursor alone, or a window's upper end, is therefore no sign that it's stable. In the other limit, if its carbon can also become graphite with no barrier, which may be too easy, the precursor alone first goes on depositing at 125 °C in rev-vdW-DF2. Only bare C atoms and chains become graphite, so any other fragments can jam the face, and delay that by over 100 K.", "rev-vdW-DF2": 398.0, "r²SCAN+rVV10": 423.0, "optB88-vdW": 398.0, "RPBE": 373.0}, {"member": "Ni(CH2CHCH2)Cp", "note": "With shared crowding, 673 K. Any metal from the precursor by itself grows at this compound face's rates, though it would soon cover the face, so such growth may be false. As the precursor lands, a ligand already lets go of much of its hold on the metal, so its binding includes that, and its first barriers aren't those of the whole molecule. Whether a search finds such a form is partly chance, and can make similar precursors' binding differ by over 2 eV. The precursor's carbon has no sink in the model's main runs, so any that stays shuts the face, and limits the growth by assumption. A lack of deposition by the precursor alone, or a window's upper end, is therefore no sign that it's stable. In the other limit, if its carbon can also become graphite with no barrier, which may be too easy, the precursor alone first goes on depositing at 475 °C in rev-vdW-DF2. Only bare C atoms and chains become graphite, so any other fragments can jam the face, and delay that by over 100 K.", "rev-vdW-DF2": 748.0, "r²SCAN+rVV10": 773.0, "optB88-vdW": 748.0, "RPBE": 748.0}, {"member": "Ni(CO)4", "note": "Perhaps lower in rev-vdW-DF2, r²SCAN+rVV10, optB88-vdW and RPBE. Any metal from the precursor by itself grows at this compound face's rates, though it would soon cover the face, so such growth may be false. The precursor's carbon has no sink in the model's main runs, so any that stays shuts the face, and limits the growth by assumption. A lack of deposition by the precursor alone, or a window's upper end, is therefore no sign that it's stable. In the other limit, if its carbon can also become graphite with no barrier, which may be too easy, the precursor alone first goes on depositing at 50 °C in rev-vdW-DF2. Only bare C atoms and chains become graphite, so any other fragments can jam the face, and delay that by over 100 K.", "rev-vdW-DF2": 323.0, "r²SCAN+rVV10": 323.0, "optB88-vdW": 323.0, "RPBE": 323.0}, {"member": "Ni(EtCp)2", "note": "No temperature can be given in RPBE. Any metal from the precursor by itself grows at this compound face's rates, though it would soon cover the face, so such growth may be false. At 600 to 625 °C in rev-vdW-DF2 the deposit rises in step with the precursor's dose, though the precursor alone deposits almost nothing. That run has only the shared steps, and may crowd the precursor's own O, N or Si differently, so either result may be false. The precursor's carbon has no sink in the model's main runs, so any that stays shuts the face, and limits the growth by assumption. A lack of deposition by the precursor alone, or a window's upper end, is therefore no sign that it's stable. In the other limit, if its carbon can also become graphite with no barrier, which may be too easy, the precursor alone first goes on depositing at 225 °C in rev-vdW-DF2. Only bare C atoms and chains become graphite, so any other fragments can jam the face, and delay that by over 100 K.", "rev-vdW-DF2": 498.0, "r²SCAN+rVV10": 748.0, "optB88-vdW": 498.0}, {"member": "Ni(Me-amd)2", "note": "Perhaps lower in rev-vdW-DF2, r²SCAN+rVV10, optB88-vdW and RPBE. Any metal from the precursor by itself grows at this compound face's rates, though it would soon cover the face, so such growth may be false. As the precursor lands, a ligand already lets go of much of its hold on the metal, so its binding includes that, and its first barriers aren't those of the whole molecule. Whether a search finds such a form is partly chance, and can make similar precursors' binding differ by over 2 eV. The precursor's carbon has no sink in the model's main runs, so any that stays shuts the face, and limits the growth by assumption. A lack of deposition by the precursor alone, or a window's upper end, is therefore no sign that it's stable. In the other limit, if its carbon can also become graphite with no barrier, which may be too easy, the precursor alone first goes on depositing at 50 °C in rev-vdW-DF2. Only bare C atoms and chains become graphite, so any other fragments can jam the face, and delay that by over 100 K.", "rev-vdW-DF2": 323.0, "r²SCAN+rVV10": 323.0, "optB88-vdW": 323.0, "RPBE": 323.0}, {"member": "Ni(dmap)2", "note": "With shared crowding, 323 K. Any metal from the precursor by itself grows at this compound face's rates, though it would soon cover the face, so such growth may be false. The precursor's carbon has no sink in the model's main runs, so any that stays shuts the face, and limits the growth by assumption. A lack of deposition by the precursor alone, or a window's upper end, is therefore no sign that it's stable. In the other limit, if its carbon can also become graphite with no barrier, which may be too easy, the precursor alone first goes on depositing at 425 °C in rev-vdW-DF2. Only bare C atoms and chains become graphite, so any other fragments can jam the face, and delay that by over 100 K.", "rev-vdW-DF2": 698.0, "r²SCAN+rVV10": 748.0, "optB88-vdW": 698.0, "RPBE": 923.0}, {"member": "Ni(iPr-amd)2", "note": "No temperature can be given in RPBE. Perhaps lower in optB88-vdW. With shared crowding, 323 K. Any metal from the precursor by itself grows at this compound face's rates, though it would soon cover the face, so such growth may be false. At 50 and 125 to 175 °C in rev-vdW-DF2 the deposit rises in step with the precursor's dose, though the precursor alone deposits almost nothing. That run has only the shared steps, and may crowd the precursor's own O, N or Si differently, so either result may be false. The precursor's carbon has no sink in the model's main runs, so any that stays shuts the face, and limits the growth by assumption. A lack of deposition by the precursor alone, or a window's upper end, is therefore no sign that it's stable. In the other limit, if its carbon can also become graphite with no barrier, which may be too easy, the precursor alone first goes on depositing at 200 °C in rev-vdW-DF2. Only bare C atoms and chains become graphite, so any other fragments can jam the face, and delay that by over 100 K.", "rev-vdW-DF2": 473.0, "r²SCAN+rVV10": 548.0, "optB88-vdW": 323.0}, {"member": "Ni(iPr-dad)2", "note": "No temperature can be given in RPBE. Any metal from the precursor by itself grows at this compound face's rates, though it would soon cover the face, so such growth may be false. At 250 to 275 °C in optB88-vdW the deposit rises in step with the precursor's dose, though the precursor alone deposits almost nothing. That run has only the shared steps, and may crowd the precursor's own O, N or Si differently, so either result may be false. The precursor's carbon has no sink in the model's main runs, so any that stays shuts the face, and limits the growth by assumption. A lack of deposition by the precursor alone, or a window's upper end, is therefore no sign that it's stable. In the other limit, if its carbon can also become graphite with no barrier, which may be too easy, the precursor alone first goes on depositing at 225 °C in rev-vdW-DF2. Only bare C atoms and chains become graphite, so any other fragments can jam the face, and delay that by over 100 K.", "rev-vdW-DF2": 498.0, "r²SCAN+rVV10": 523.0, "optB88-vdW": 473.0}, {"member": "Ni(tmeda)Cl2", "note": "With shared crowding, 673 K. Any metal from the precursor by itself grows at this compound face's rates, though it would soon cover the face, so such growth may be false. The precursor's carbon has no sink in the model's main runs, so any that stays shuts the face, and limits the growth by assumption. A lack of deposition by the precursor alone, or a window's upper end, is therefore no sign that it's stable. In the other limit, if its carbon can also become graphite with no barrier, which may be too easy, the precursor alone first goes on depositing at 350 °C in rev-vdW-DF2. Only bare C atoms and chains become graphite, so any other fragments can jam the face, and delay that by over 100 K. NiCl2 leaves as fast as its vapour pressure in the model allows at 350 to 375 °C in r²SCAN+rVV10. That rate is an upper bound, and the pressure can be several powers of ten off, so any etching, onset or end of growth there is unsure. Each functional takes free Ni(tmeda)Cl2 at its own lowest spin, with 0 unpaired electrons in rev-vdW-DF2, but 2 in r²SCAN+rVV10 and 2 in RPBE. On the face they all began from rev-vdW-DF2's spin, so one that favours another may bind it too weakly, by up to several tenths of an eV.", "rev-vdW-DF2": 623.0, "r²SCAN+rVV10": 723.0, "optB88-vdW": 673.0, "RPBE": 848.0}, {"member": "NiCp(NO)", "note": "With shared crowding, 723 K. As the precursor lands, a ligand already lets go of much of its hold on the metal, so its binding includes that, and its first barriers aren't those of the whole molecule. Whether a search finds such a form is partly chance, and can make similar precursors' binding differ by over 2 eV. The precursor's carbon has no sink in the model's main runs, so any that stays shuts the face, and limits the growth by assumption. A lack of deposition by the precursor alone, or a window's upper end, is therefore no sign that it's stable. In the other limit, if its carbon can also become graphite with no barrier, which may be too easy, the precursor alone first goes on depositing at 475 °C in rev-vdW-DF2. Only bare C atoms and chains become graphite, so any other fragments can jam the face, and delay that by over 100 K.", "rev-vdW-DF2": 748.0, "r²SCAN+rVV10": 748.0, "optB88-vdW": 748.0, "RPBE": 698.0}, {"member": "NiCp2", "note": "No temperature can be given in RPBE. With shared crowding, 748 K. The precursor's carbon has no sink in the model's main runs, so any that stays shuts the face, and limits the growth by assumption. A lack of deposition by the precursor alone, or a window's upper end, is therefore no sign that it's stable. In the other limit, if its carbon can also become graphite with no barrier, which may be too easy, the precursor alone first goes on depositing at 450 °C in rev-vdW-DF2. Only bare C atoms and chains become graphite, so any other fragments can jam the face, and delay that by over 100 K.", "rev-vdW-DF2": 723.0, "r²SCAN+rVV10": 748.0, "optB88-vdW": 723.0}], "agreement": {"margin": 25.0, "all methods but RPBE": {"on_each_member's_sign": {"agree": 11, "disagree": 0}, "on_each_pair's_order": {"agree": 34, "disagree": 1, "too_close_to_tell": 20}}, "all methods": {"on_each_member's_sign": {"agree": 11, "disagree": 0}, "on_each_pair's_order": {"agree": 33, "disagree": 5, "too_close_to_tell": 17}}, "r²SCAN+rVV10 against rev-vdW-DF2": {"on_each_member's_sign": {"agree": 11, "disagree": 0}, "on_each_pair's_order": {"agree": 37, "disagree": 0, "too_close_to_tell": 18}, "mean_difference": 52.3, "mean_absolute_difference_as_percent_of_the_mean_size": 9.5, "mean_absolute_difference_in_changes_between_members_as_percent_of_their_mean_size": 35.8}, "optB88-vdW against rev-vdW-DF2": {"on_each_member's_sign": {"agree": 11, "disagree": 0}, "on_each_pair's_order": {"agree": 43, "disagree": 1, "too_close_to_tell": 11}, "mean_difference": -11.4, "mean_absolute_difference_as_percent_of_the_mean_size": 3.7, "mean_absolute_difference_in_changes_between_members_as_percent_of_their_mean_size": 20.5}, "RPBE against rev-vdW-DF2": {"on_each_member's_sign": {"agree": 7, "disagree": 0}, "on_each_pair's_order": {"agree": 15, "disagree": 4, "too_close_to_tell": 2}, "mean_difference": 53.6, "mean_absolute_difference_as_percent_of_the_mean_size": 13.6, "mean_absolute_difference_in_changes_between_members_as_percent_of_their_mean_size": 54.6}}}, {"quantity": "the width of the film's window of self-limited growth up to 400 °C, in K (25 for each temperature in it)", "methods_and_checks": ["Our own mean-field simulations of thermal ALD on one face of the film, every 25 °C from 50 to 650 °C, with rate constants from plane-wave DFT: rev-vdW-DF2's structures and vibrations, and each functional's single points. Doses are 10 Pa of the precursor for 2 s and 100 Pa of each co-reactant for 10 s. optB88-vdW is close kin to rev-vdW-DF2, and RPBE has no dispersion, which can give a molecule a false barrier to landing. The model has only the film's own surface and buries free carbon only where a quantity says so, so it can miss the decomposition that ends a real window. It assumes that by-products never return, so that an uphill cycle can run, that a dose of Si or B limits itself, and that just one layer of a compound film can react in a cycle, and mixes freely. It also assumes that H and a co-reactant's own species don't crowd the precursor's, though in DFT's layers they do. Many windows rest on that, so a note gives rev-vdW-DF2's value with shared crowding where it differs. Each cycle has its own list of steps, whose choice can change a carbon-bearing precursor's growth hundreds of times, and decide whether there is any. A full layer can jam, since a step's products need their whole size in it, which can give a false lack of growth. Growth can be very sensitive to those sizes: making one residue 7% smaller cut one cycle's a hundredfold, and giving fragments that differ only in H their own sizes, in place of one, moved some onsets by over 200 K, in several functionals alike. Growth counts as the film's where it's near its composition, the precursor doesn't go on depositing with its residues, and no one foreign solid stays favoured, with over one atom a nm² of its foreign elements on the face, through all the doses (in unlimited growth, the precursor's) of the last cycle, or of most of the last ones where they swing. One usually is after some dose, so a real film may be impure. Growth doesn't count as self-limited where a longer dose of the precursor, or of a co-reactant with Al or Zn, was found to raise the deposit steeply, to several layers. All four functionals put every checked deposition from a halide, a carbonyl or RuO4 too far uphill, by about half of its enthalpy's mean size, so a lack of growth, or etching, may be false even where they agree. This model missed our pass mark against published processes (70% of each outcome right, and temperatures within 50 K, better than guessing their median and 75% in order). So did an earlier version, whose cases guided its changes. It ran at its own doses, on flat faces, and is fitted to no case, but wasn't built blind to any. Growth counted, self-limited or not, at any temperature that the paper tried, unless one foreign solid stayed favoured. The figures are rev-vdW-DF2's. Its new cases are too few for a pass. Of 6 processes that grew the metal, it grew it in 3, but all of those are just old cases with one more dose. In 6 that grew an oxide or a nitride, it grew no metal, but nothing else either. For 7 precursors, its temperatures of decomposition were a mean 219 K from the published ones (42% of the absolute temperature; +162 K with its sign), or 120 K (23%; +40 K) if their carbon can become graphite, against 85 K for guessing their median. Many of the published ones are only upper bounds, and one is disputed. On the old cases, which are no test of the changes, it grew the metal in 19 of the 24 that did (RPBE in 4, and rev-vdW-DF2 in 2 if every adsorbate crowds every other), and wrongly in 3 of the 11 that didn't. It was off by 78 K (16%; +58 K) in 18 lowest reported temperatures of growth, against 47 K for guessing, and by 267 K (50%; +255 K) in 8 of decomposition, or 126 K (24%; +37 K) with graphite, against 86 K. Temperatures outside 50 to 650 °C count as those ends, and without graphite 9 of the 15 precursors didn't decompose below 650 °C. Most of the processes that grew the metal burn the ligands of Ru, Rh or Ir, and none confirms the model's growth from a chloride, or of a silicide or an aluminide. The model also missed our pass mark on published processes for Co, Cu, Ni, Pt, W and four nitrides, with no silicide or aluminide among them. They were listed beforehand, but the model was then changed after runs on closely related cycles, and a few weren't calculated. In rev-vdW-DF2 it grew the metal in 13 of 15 that did (7 if every adsorbate crowds every other, and 4 in RPBE), though two of those were only a Cu precursor's own decomposition. The count stayed at 13 until more of nitrogen's steps were added, which made it 14, but that came after these results had been seen, so the gain is no test. It grew the metal in just 2 of 12 more that had been set aside as poorer tests. It grew a conducting nitride in 2 of 10 that did, and only from 450 °C. Of 28 that gave an oxide, another nitride or nothing, it wrongly grew the conductor in 11 (4 with that crowding), and nothing in 14. With O₂ or O₃ as the only co-reactant, all 12 processes of Co, Cu, Ni and W really gave oxides, but it gave the metal in 7. It was off by a mean 122 K (23% of the absolute temperature; +89 K with its sign) in 11 lowest reported temperatures of growth, most of all on the nitrides, against 79 K for guessing their median. In 11 temperatures of decomposition, many only bounds and none on Cu or Ni, it was off by 264 K (51%; +264 K), or 135 K (26%; +84 K) with graphite, against 66 K. Those figures count as 650 °C the 2 that didn't grow below that, and the 7 that didn't decompose (1 with graphite)."], "members": [{"member": "Ni(CH2CHCH2)2", "note": "Any metal from the precursor by itself grows at this compound face's rates, though it would soon cover the face, so such growth may be false. As the precursor lands, a ligand already lets go of much of its hold on the metal, so its binding includes that, and its first barriers aren't those of the whole molecule. Whether a search finds such a form is partly chance, and can make similar precursors' binding differ by over 2 eV. The precursor's carbon has no sink in the model's main runs, so any that stays shuts the face, and limits the growth by assumption. A lack of deposition by the precursor alone, or a window's upper end, is therefore no sign that it's stable. In the other limit, if its carbon can also become graphite with no barrier, which may be too easy, the precursor alone first goes on depositing at 125 °C in rev-vdW-DF2. Only bare C atoms and chains become graphite, so any other fragments can jam the face, and delay that by over 100 K. Growth counts as self-limited at 150 and 200 °C in optB88-vdW, though it's unlimited at a lower temperature. Only thresholds tell the two apart, so it may still rise in step with the dose. In rev-vdW-DF2 at 175 to 300 °C a dose converts or removes nearly all of the main solid in the one layer within reach, so with a deeper reach it might go on. Near or below the simulated amounts of Si*, DFT's layers rebuild the face or react, so their saturation is unsure, and a real face may go on reacting.", "rev-vdW-DF2": 0.0, "r²SCAN+rVV10": 0.0, "optB88-vdW": 0.0, "RPBE": 0.0}, {"member": "Ni(CH2CHCH2)Cp", "note": "Any metal from the precursor by itself grows at this compound face's rates, though it would soon cover the face, so such growth may be false. As the precursor lands, a ligand already lets go of much of its hold on the metal, so its binding includes that, and its first barriers aren't those of the whole molecule. Whether a search finds such a form is partly chance, and can make similar precursors' binding differ by over 2 eV. The precursor's carbon has no sink in the model's main runs, so any that stays shuts the face, and limits the growth by assumption. A lack of deposition by the precursor alone, or a window's upper end, is therefore no sign that it's stable. In the other limit, if its carbon can also become graphite with no barrier, which may be too easy, the precursor alone first goes on depositing at 475 °C in rev-vdW-DF2. Only bare C atoms and chains become graphite, so any other fragments can jam the face, and delay that by over 100 K. Near or below the simulated amounts of Si*, DFT's layers rebuild the face or react, so their saturation is unsure, and a real face may go on reacting.", "rev-vdW-DF2": 0.0, "r²SCAN+rVV10": 0.0, "optB88-vdW": 0.0, "RPBE": 0.0}, {"member": "Ni(CO)4", "note": "Any metal from the precursor by itself grows at this compound face's rates, though it would soon cover the face, so such growth may be false. The precursor's carbon has no sink in the model's main runs, so any that stays shuts the face, and limits the growth by assumption. A lack of deposition by the precursor alone, or a window's upper end, is therefore no sign that it's stable. In the other limit, if its carbon can also become graphite with no barrier, which may be too easy, the precursor alone first goes on depositing at 50 °C in rev-vdW-DF2. Only bare C atoms and chains become graphite, so any other fragments can jam the face, and delay that by over 100 K. NiI2 leaves as fast as its vapour pressure in the model allows at 275 to 400 °C in r²SCAN+rVV10. That rate is an upper bound, and the pressure can be several powers of ten off, so any etching, onset or end of growth there is unsure. Near or below the simulated amounts of Si*, DFT's layers rebuild the face or react, so their saturation is unsure, and a real face may go on reacting.", "rev-vdW-DF2": 0.0, "r²SCAN+rVV10": 0.0, "optB88-vdW": 0.0, "RPBE": 0.0}, {"member": "Ni(EtCp)2", "note": "Any metal from the precursor by itself grows at this compound face's rates, though it would soon cover the face, so such growth may be false. At 600 to 625 °C in rev-vdW-DF2 the deposit rises in step with the precursor's dose, though the precursor alone deposits almost nothing. That run has only the shared steps, and may crowd the precursor's own O, N or Si differently, so either result may be false. The precursor's carbon has no sink in the model's main runs, so any that stays shuts the face, and limits the growth by assumption. A lack of deposition by the precursor alone, or a window's upper end, is therefore no sign that it's stable. In the other limit, if its carbon can also become graphite with no barrier, which may be too easy, the precursor alone first goes on depositing at 225 °C in rev-vdW-DF2. Only bare C atoms and chains become graphite, so any other fragments can jam the face, and delay that by over 100 K. Growth counts as self-limited at 425 to 550 °C in rev-vdW-DF2, though it's unlimited at a lower temperature. Only thresholds tell the two apart, so it may still rise in step with the dose. Near or below the simulated amounts of Si*, DFT's layers rebuild the face or react, so their saturation is unsure, and a real face may go on reacting.", "rev-vdW-DF2": 0.0, "r²SCAN+rVV10": 0.0, "optB88-vdW": 0.0, "RPBE": 0.0}, {"member": "Ni(Me-amd)2", "note": "Any metal from the precursor by itself grows at this compound face's rates, though it would soon cover the face, so such growth may be false. As the precursor lands, a ligand already lets go of much of its hold on the metal, so its binding includes that, and its first barriers aren't those of the whole molecule. Whether a search finds such a form is partly chance, and can make similar precursors' binding differ by over 2 eV. The precursor's carbon has no sink in the model's main runs, so any that stays shuts the face, and limits the growth by assumption. A lack of deposition by the precursor alone, or a window's upper end, is therefore no sign that it's stable. In the other limit, if its carbon can also become graphite with no barrier, which may be too easy, the precursor alone first goes on depositing at 50 °C in rev-vdW-DF2. Only bare C atoms and chains become graphite, so any other fragments can jam the face, and delay that by over 100 K. NiI2 leaves as fast as its vapour pressure in the model allows at 275 to 400 °C in r²SCAN+rVV10. That rate is an upper bound, and the pressure can be several powers of ten off, so any etching, onset or end of growth there is unsure. Whether the film grows up to 400 °C in rev-vdW-DF2 is reversed if a metal atom can join or leave the film with one halogen, as at a kink. Near or below the simulated amounts of Si*, DFT's layers rebuild the face or react, so their saturation is unsure, and a real face may go on reacting.", "rev-vdW-DF2": 0.0, "r²SCAN+rVV10": 0.0, "optB88-vdW": 0.0, "RPBE": 0.0}, {"member": "Ni(PF3)4", "note": "Any metal from the precursor by itself grows at this compound face's rates, though it would soon cover the face, so such growth may be false. Growth counts as self-limited at 125 °C in optB88-vdW, though it's unlimited at a lower temperature. Only thresholds tell the two apart, so it may still rise in step with the dose. Near or below the simulated amounts of Si*, DFT's layers rebuild the face or react, so their saturation is unsure, and a real face may go on reacting.", "rev-vdW-DF2": 0.0, "r²SCAN+rVV10": 0.0, "optB88-vdW": 0.0, "RPBE": 0.0}, {"member": "Ni(dmap)2", "note": "Any metal from the precursor by itself grows at this compound face's rates, though it would soon cover the face, so such growth may be false. The precursor's carbon has no sink in the model's main runs, so any that stays shuts the face, and limits the growth by assumption. A lack of deposition by the precursor alone, or a window's upper end, is therefore no sign that it's stable. In the other limit, if its carbon can also become graphite with no barrier, which may be too easy, the precursor alone first goes on depositing at 425 °C in rev-vdW-DF2. Only bare C atoms and chains become graphite, so any other fragments can jam the face, and delay that by over 100 K. Near or below the simulated amounts of Si*, DFT's layers rebuild the face or react, so their saturation is unsure, and a real face may go on reacting.", "rev-vdW-DF2": 0.0, "r²SCAN+rVV10": 0.0, "optB88-vdW": 0.0, "RPBE": 0.0}, {"member": "Ni(iPr-amd)2", "note": "Any metal from the precursor by itself grows at this compound face's rates, though it would soon cover the face, so such growth may be false. At 50 and 125 to 175 °C in rev-vdW-DF2 the deposit rises in step with the precursor's dose, though the precursor alone deposits almost nothing. That run has only the shared steps, and may crowd the precursor's own O, N or Si differently, so either result may be false. The precursor's carbon has no sink in the model's main runs, so any that stays shuts the face, and limits the growth by assumption. A lack of deposition by the precursor alone, or a window's upper end, is therefore no sign that it's stable. In the other limit, if its carbon can also become graphite with no barrier, which may be too easy, the precursor alone first goes on depositing at 200 °C in rev-vdW-DF2. Only bare C atoms and chains become graphite, so any other fragments can jam the face, and delay that by over 100 K. At 300 °C in optB88-vdW the cycles don't settle, but swing, and their mean is given. Such swings need the model's uniform layer, and may not be real. In rev-vdW-DF2 at 250 to 300 °C a dose converts or removes nearly all of the main solid in the one layer within reach, so with a deeper reach it might go on. Near or below the simulated amounts of Si*, DFT's layers rebuild the face or react, so their saturation is unsure, and a real face may go on reacting.", "rev-vdW-DF2": 0.0, "r²SCAN+rVV10": 0.0, "optB88-vdW": 0.0, "RPBE": 0.0}, {"member": "Ni(iPr-dad)2", "note": "Any metal from the precursor by itself grows at this compound face's rates, though it would soon cover the face, so such growth may be false. At 250 to 275 °C in optB88-vdW the deposit rises in step with the precursor's dose, though the precursor alone deposits almost nothing. That run has only the shared steps, and may crowd the precursor's own O, N or Si differently, so either result may be false. The precursor's carbon has no sink in the model's main runs, so any that stays shuts the face, and limits the growth by assumption. A lack of deposition by the precursor alone, or a window's upper end, is therefore no sign that it's stable. In the other limit, if its carbon can also become graphite with no barrier, which may be too easy, the precursor alone first goes on depositing at 225 °C in rev-vdW-DF2. Only bare C atoms and chains become graphite, so any other fragments can jam the face, and delay that by over 100 K. Growth counts as self-limited at 325 to 650 °C in r²SCAN+rVV10; 225 °C in optB88-vdW, though it's unlimited at a lower temperature. Only thresholds tell the two apart, so it may still rise in step with the dose. Near or below the simulated amounts of Si*, DFT's layers rebuild the face or react, so their saturation is unsure, and a real face may go on reacting.", "rev-vdW-DF2": 0.0, "r²SCAN+rVV10": 0.0, "optB88-vdW": 0.0, "RPBE": 0.0}, {"member": "Ni(tmeda)Cl2", "note": "Any metal from the precursor by itself grows at this compound face's rates, though it would soon cover the face, so such growth may be false. The precursor's carbon has no sink in the model's main runs, so any that stays shuts the face, and limits the growth by assumption. A lack of deposition by the precursor alone, or a window's upper end, is therefore no sign that it's stable. In the other limit, if its carbon can also become graphite with no barrier, which may be too easy, the precursor alone first goes on depositing at 350 °C in rev-vdW-DF2. Only bare C atoms and chains become graphite, so any other fragments can jam the face, and delay that by over 100 K. NiCl2 leaves as fast as its vapour pressure in the model allows at 350 to 375 °C in r²SCAN+rVV10. That rate is an upper bound, and the pressure can be several powers of ten off, so any etching, onset or end of growth there is unsure. Each functional takes free Ni(tmeda)Cl2 at its own lowest spin, with 0 unpaired electrons in rev-vdW-DF2, but 2 in r²SCAN+rVV10 and 2 in RPBE. On the face they all began from rev-vdW-DF2's spin, so one that favours another may bind it too weakly, by up to several tenths of an eV. At 50 °C in r²SCAN+rVV10 the cycles don't settle, but swing, and their mean is given. Such swings need the model's uniform layer, and may not be real. In rev-vdW-DF2 at 50 to 400 °C a dose converts or removes nearly all of the main solid in the one layer within reach, so with a deeper reach it might go on. Near or below the simulated amounts of Si*, DFT's layers rebuild the face or react, so their saturation is unsure, and a real face may go on reacting.", "rev-vdW-DF2": 0.0, "r²SCAN+rVV10": 0.0, "optB88-vdW": 0.0, "RPBE": 0.0}, {"member": "NiCl2", "note": "For this halide the functionals may err downhill. rev-vdW-DF2's enthalpy of NiCl2(g) → Ni(s) + Cl2(g) at 25 °C is 0.29 eV, 63% under CCSD(T)'s 0.78 (which uses the metal's measured sublimation), and optB88-vdW's is near it. So their growth, above all by the precursor alone, may be false or begin too cold. Any metal from the precursor by itself grows at this compound face's rates, though it would soon cover the face, so such growth may be false. In rev-vdW-DF2 NiCl2's dose is over 10,000 times its vapour pressure at 50 to 275 °C, so it would probably just condense there. The model doesn't let it, so any growth there may be false. Growth counts as self-limited at 400 to 650 °C in RPBE, though it's unlimited at a lower temperature. Only thresholds tell the two apart, so it may still rise in step with the dose. In rev-vdW-DF2 at 50 to 400 °C a dose converts or removes nearly all of the main solid in the one layer within reach, so with a deeper reach it might go on. Near or below the simulated amounts of Cl* and Si*, DFT's layers rebuild the face or react, so their saturation is unsure, and a real face may go on reacting.", "rev-vdW-DF2": 0.0, "r²SCAN+rVV10": 0.0, "optB88-vdW": 0.0, "RPBE": 0.0}, {"member": "NiCp(NO)", "note": "As the precursor lands, a ligand already lets go of much of its hold on the metal, so its binding includes that, and its first barriers aren't those of the whole molecule. Whether a search finds such a form is partly chance, and can make similar precursors' binding differ by over 2 eV. The precursor's carbon has no sink in the model's main runs, so any that stays shuts the face, and limits the growth by assumption. A lack of deposition by the precursor alone, or a window's upper end, is therefore no sign that it's stable. In the other limit, if its carbon can also become graphite with no barrier, which may be too easy, the precursor alone first goes on depositing at 475 °C in rev-vdW-DF2. Only bare C atoms and chains become graphite, so any other fragments can jam the face, and delay that by over 100 K. Near or below the simulated amounts of Si*, DFT's layers rebuild the face or react, so their saturation is unsure, and a real face may go on reacting.", "rev-vdW-DF2": 0.0, "r²SCAN+rVV10": 0.0, "optB88-vdW": 0.0, "RPBE": 0.0}, {"member": "NiCp2", "note": "The precursor's carbon has no sink in the model's main runs, so any that stays shuts the face, and limits the growth by assumption. A lack of deposition by the precursor alone, or a window's upper end, is therefore no sign that it's stable. In the other limit, if its carbon can also become graphite with no barrier, which may be too easy, the precursor alone first goes on depositing at 450 °C in rev-vdW-DF2. Only bare C atoms and chains become graphite, so any other fragments can jam the face, and delay that by over 100 K. Near or below the simulated amounts of Si*, DFT's layers rebuild the face or react, so their saturation is unsure, and a real face may go on reacting.", "rev-vdW-DF2": 0.0, "r²SCAN+rVV10": 0.0, "optB88-vdW": 0.0, "RPBE": 0.0}], "agreement": {"margin": 25.0, "all methods but RPBE": {"on_each_member's_sign": {"agree": 0, "disagree": 0, "too_close_to_tell": 13}, "on_each_pair's_order": {"agree": 0, "disagree": 0, "too_close_to_tell": 78}}, "all methods": {"on_each_member's_sign": {"agree": 0, "disagree": 0, "too_close_to_tell": 13}, "on_each_pair's_order": {"agree": 0, "disagree": 0, "too_close_to_tell": 78}}, "r²SCAN+rVV10 against rev-vdW-DF2": {"on_each_member's_sign": {"agree": 0, "disagree": 0, "too_close_to_tell": 13}, "on_each_pair's_order": {"agree": 0, "disagree": 0, "too_close_to_tell": 78}, "mean_difference": 0.0, "mean_absolute_difference_as_percent_of_the_mean_size": null, "mean_absolute_difference_in_changes_between_members_as_percent_of_their_mean_size": null}, "optB88-vdW against rev-vdW-DF2": {"on_each_member's_sign": {"agree": 0, "disagree": 0, "too_close_to_tell": 13}, "on_each_pair's_order": {"agree": 0, "disagree": 0, "too_close_to_tell": 78}, "mean_difference": 0.0, "mean_absolute_difference_as_percent_of_the_mean_size": null, "mean_absolute_difference_in_changes_between_members_as_percent_of_their_mean_size": null}, "RPBE against rev-vdW-DF2": {"on_each_member's_sign": {"agree": 0, "disagree": 0, "too_close_to_tell": 13}, "on_each_pair's_order": {"agree": 0, "disagree": 0, "too_close_to_tell": 78}, "mean_difference": 0.0, "mean_absolute_difference_as_percent_of_the_mean_size": null, "mean_absolute_difference_in_changes_between_members_as_percent_of_their_mean_size": null}}}]}